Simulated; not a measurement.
{"solid": "Ni4B3", "about": "A crystal that was tested as a rival to conductors in their atomic layer deposition. It may be unstable, or no solid at these temperatures. It was relaxed from 2 structures of databases, of which the lowest goes on, with no shaking. No other forms were searched, so this needn't be the lowest or the usual one.", "method": "Plane-wave PAW DFT, with no Hubbard U or spin–orbit coupling. rev-vdW-DF2 made the structures, and the other functionals are single points on those. Each energy had a search for lower electronic states, and is extrapolated to no smearing. optB88-vdW is close kin to rev-vdW-DF2, so their agreement shows little, and RPBE has no dispersion, which leaves layered and molecular crystals strained or unbound. Every functional's thermal terms come from rev-vdW-DF2's harmonic phonons (by phonopy), at a fixed volume, with no electronic, magnetic or configurational entropy. Melting, sublimation and other changes of phase are ignored.", "lab_check": "This sort of solid hasn't been checked against measurements here.", "formation_in_eV_an_atom": {"from": "solid Ni and α-boron", "static_energy": {"rev-vdW-DF2": -0.28, "r²SCAN+rVV10": -0.29, "optB88-vdW": -0.234, "RPBE": -0.266}, "agreement_on_that": "The methods agree on the sign, and range over 0.06 eV an atom, or 21% of their mean.", "enthalpy_at_298_K": {"rev-vdW-DF2": -0.291, "r²SCAN+rVV10": -0.301, "optB88-vdW": -0.245, "RPBE": -0.278}, "free_energy_at_200_°C": {"rev-vdW-DF2": -0.299, "r²SCAN+rVV10": -0.309, "optB88-vdW": -0.253, "RPBE": -0.285}, "free_energy_at_300_°C": {"rev-vdW-DF2": -0.301, "r²SCAN+rVV10": -0.311, "optB88-vdW": -0.255, "RPBE": -0.288}, "free_energy_at_400_°C": {"rev-vdW-DF2": -0.304, "r²SCAN+rVV10": -0.314, "optB88-vdW": -0.258, "RPBE": -0.29}}, "in_rev-vdW-DF2": {"space_group": "Pnma (62)", "volume_in_Å³_an_atom": 8.35, "shortest_distances_in_Å": {"B–B": 1.782, "B–Ni": 2.022, "Ni–Ni": 2.45}, "structure": {"cell": {"a_Å": 11.917, "b_Å": 2.991, "c_Å": 6.557, "alpha": 90.0, "beta": 90.0, "gamma": 90.0}, "fractional_positions": "Ni 0.6489 0.2500 0.5061; Ni 0.7998 0.7500 0.6171; Ni 0.7002 0.2500 0.1171; Ni 0.0502 0.7500 0.2511; Ni 0.1489 0.2500 0.9939; Ni 0.1235 0.7500 0.6712; Ni 0.9498 0.2500 0.7489; Ni 0.8511 0.7500 0.0061; Ni 0.3511 0.7500 0.4939; Ni 0.4498 0.2500 0.7511; Ni 0.3765 0.2500 0.1712; Ni 0.6235 0.7500 0.8288; Ni 0.2998 0.7500 0.8829; Ni 0.5502 0.7500 0.2489; Ni 0.8765 0.2500 0.3288; Ni 0.2002 0.2500 0.3829; B 0.7428 0.7500 0.3143; B 0.9750 0.2500 0.0619; B 0.9611 0.7500 0.5215; B 0.0250 0.7500 0.9381; B 0.5250 0.7500 0.5619; B 0.0389 0.2500 0.4785; B 0.2572 0.2500 0.6857; B 0.5389 0.2500 0.0215; B 0.4611 0.7500 0.9785; B 0.2428 0.7500 0.1857; B 0.7572 0.2500 0.8143; B 0.4750 0.2500 0.4381"}, "other_forms": [{"space_group": "C2/c (15)", "higher_by_eV_an_atom": 0.009}], "phonons": {"atoms_in_the_supercell": 112, "highest_in_cm⁻¹_with_no_LO–TO_splitting": 767, "zero_point_energy_in_eV_an_atom": 0.063, "entropy_at_298_K_in_J/K_a_mole_of_formula_units": 136.1}}, "run_times": ["rev-vdW-DF2 relaxation of a crystal, 2 runs (14 to 28 atoms): 15 to 23 s each on 16 vCPUs (AMD EPYC).", "rev-vdW-DF2 single point, with a search for lower electronic states, 2 runs (14 to 28 atoms): 19 to 37 s each on 16 vCPUs (AMD EPYC).", "r²SCAN+rVV10 single point, with a search for lower electronic states (28 atoms): 62 s on 16 vCPUs (AMD EPYC).", "optB88-vdW single point, with a search for lower electronic states (28 atoms): 34 s on 16 vCPUs (AMD EPYC).", "RPBE single point, with a search for lower electronic states (28 atoms): 31 s on 16 vCPUs (AMD EPYC).", "rev-vdW-DF2 forces for phonopy's finite displacements, in the DFT code (112 atoms): 760 s on 16 vCPUs (AMD EPYC)."]}